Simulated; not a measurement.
{"subject": "The ideal tensile strength of the Σ7 (321)[-111] symmetric tilt boundary of W (bcc), with B as an interstitial", "series": ["Tensile strength of the Σ7 (321)[-111] symmetric tilt boundary of W (bcc) with guests, at 2.7 atoms per nm²", "Tensile strength of grain boundaries of W (bcc) with B"], "method": "Plane-wave PAW DFT in VASP 6.6.1 (our patched build, which its runs name), at 0 K, without vibrations or spin–orbit coupling. A periodic bicrystal is stretched along its boundaries' normal, with its width held at the bulk's and no shear strain, and its atoms are relaxed at each step. The strength is the highest normal stress on that path. r²SCAN, PBEsol and RPBE each have a path of their own, on their own lattice and with their own random shaking. The cell is too small for a crack or a dislocation to start locally, so this is an ideal strength, far above a real one. The cell has 60 sites, is 5.5 Å across at its narrowest, and has two equivalent boundaries about 13 Å apart. Their starting form was proposed by a search on potentials, relaxed by DFT in our DFT code, and scaled to VASP's lattice. Strains count from that clean cell's height. Each boundary has one B atom for every 0.38 nm², started at the site that was lowest for it in a wider cell, though another may be lower at this coverage. Whether so much would gather there isn't tested. A large guest's path starts compressed, and that of a small one on a site may start stretched. The clean boundary is pulled in the same cell, which may be wider than its smallest repeat, and so weaker. The steps are of 3% strain, until the stress has fallen by a fifth, or for three steps after its highest. A bicrystal goes on past such a fall while it has slid more than it has opened, and for up to six steps after its highest while its stress is rising again. Two more, of 1.5% and 0.75%, then start from the highest point so far, and from any earlier peak that it fell a fifth from. Each step's start is shaken by 0.02 Å, and relaxed without symmetry, by an optimiser of ours, to 0.008 eV/Å, or until its stress is 30% under the highest. So a stress that is marked as not fully relaxed shows only where we stopped, and might have fallen to nothing. No test for saddles follows, and the highest point usually lies slightly past an instability. The datasets are B and W_sv, the cutoff is 450 eV, and the Gaussian smearing is 0.15 eV. The bicrystal's mesh is 5×4×1. Stresses are corrected for the basis's own (Pulay) stress, which was found from the bulk's energies, and is +0.1 GPa in r²SCAN. The k-points that are listed for the lattice's runs are counted before the crystal's symmetry reduced them. The paths have no spin. r²SCAN's highest point is also solved from a start with parallel moments on its transition metals, though a rough first run in PBEsol can remove weak ones.", "known_errors": "In our tests, other shaking and a finer k-mesh changed 15 strengths of six boundaries by a median 2%, but one by over 10% (Cu with Bi), and moved Cu's stresses before the peak by up to 9% of its strength, and Al's by about 5%. Merely rerunning an Ir boundary that rearranges changed its strength by up to 12%. Doubling the cell's narrow side lowered the strength of Mo's Σ5 (310) by 11%, and made the Σ3 (111) of Mo and W give way sooner too, but didn't change that of NiAl's Σ5 (310). A second code, our DFT code, with the unstretched cell's height and shear relaxed, gave seven r²SCAN strengths from 5% lower to 0.5% higher. ", "lab_check": "This sort passed its lab check, of the sign of a guest's effect in metals, but with no margin. By the median of two or three boundaries, r²SCAN had the right sign for 36 of 37 pairs of guest and metal that mechanical tests find embrittled, and for 4 of 6 that they find strengthened. Three of those six changes are within 2% of zero, and it wrongly has Th weaken Ir by about 30%. Two more pairs had too few values. Most of the measurements are loose, and the strengths' sizes are unchecked.", "the_clean_boundary": {"strain_percent_and_stress_GPa": {"r²SCAN": [[0.0, -0.2], [3.0, 11.9], [6.0, 21.7], [9.0, 29.0], [10.5, 31.8], [11.25, 33.0], [12.0, 18.4, "not fully relaxed"], [15.0, 18.1, "not fully relaxed"], [18.0, 19.0, "not fully relaxed"]], "PBEsol": [[0.0, -0.1], [3.0, 12.0], [6.0, 21.9], [9.0, 29.3], [10.5, 32.1], [11.25, 33.1], [12.0, 16.7, "not fully relaxed"], [15.0, 16.5, "not fully relaxed"], [18.0, 18.3, "not fully relaxed"]], "RPBE": [[0.0, -0.4], [3.0, 10.8], [6.0, 19.8], [9.0, 26.5], [10.5, 28.9], [11.25, 20.1, "not fully relaxed"], [12.0, 14.9, "not fully relaxed"], [15.0, 14.7, "not fully relaxed"], [18.0, 16.2, "not fully relaxed"]]}, "strength_GPa": {"r²SCAN": 33.0, "PBEsol": 33.1, "RPBE": 28.9}, "r²SCAN_at_the_highest_stress": {"mean_sideways_stress_GPa": 18.9, "shear_stress_on_the_plane_GPa": 0.0}, "r²SCAN_structures": {"most_stretched_bond": {"atoms": "W–W", "length_A": {"at_0_percent": 2.84, "at_the_highest_stress": 3.27}, "its_nearer_atom_from_a_boundary_A": 0.7}, "roomiest_hole": {"at_0_percent": {"radius_to_the_nearest_nucleus_A": 2.1, "that_atom's_first_distance_from_a_boundary_A": 1}, "at_the_highest_stress": {"radius_to_the_nearest_nucleus_A": 2.4, "that_atom's_first_distance_from_a_boundary_A": 1}, "at_18_percent_not_fully_relaxed": {"radius_to_the_nearest_nucleus_A": 3.2, "that_atom's_first_distance_from_a_boundary_A": 2}}, "largest_sideways_slip_between_neighbours_A": {"at_the_highest_stress": 0.2, "at_18_percent_not_fully_relaxed": 2.3}}}, "the_boundary_with_B": {"strain_percent_and_stress_GPa": {"r²SCAN": [[0.0, -4.0], [3.0, 9.0], [6.0, 19.5], [9.0, 27.8], [12.0, 34.0], [15.0, 37.5], [15.75, 38.3], [16.5, 23.7, "not fully relaxed"], [18.0, 23.6, "not fully relaxed"]], "PBEsol": [[0.0, -4.1], [3.0, 9.0], [6.0, 19.6], [9.0, 28.0], [12.0, 34.5], [15.0, 38.5], [15.75, 39.1], [16.5, 25.2, "not fully relaxed"], [18.0, 25.8, "not fully relaxed"]], "RPBE": [[0.0, -3.7], [3.0, 8.2], [6.0, 17.8], [9.0, 25.4], [12.0, 31.1], [15.0, 33.8], [15.75, 30.7], [16.5, 22.4, "not fully relaxed"], [18.0, 23.5, "not fully relaxed"]]}, "strength_GPa": {"r²SCAN": 38.3, "PBEsol": 39.1, "RPBE": 33.8}, "r²SCAN_at_the_highest_stress": {"mean_sideways_stress_GPa": 22.9, "shear_stress_on_the_plane_GPa": 0.0}, "r²SCAN_structures": {"most_stretched_bond": {"atoms": "B–W", "length_A": {"at_0_percent": 2.58, "at_the_highest_stress": 3.66}, "its_nearer_atom_from_a_boundary_A": 0.5}, "roomiest_hole": {"at_0_percent": {"radius_to_the_nearest_nucleus_A": 2.2, "that_atom's_first_distance_from_a_boundary_A": 2}, "at_the_highest_stress": {"radius_to_the_nearest_nucleus_A": 2.4, "that_atom's_first_distance_from_a_boundary_A": 1}, "at_18_percent_not_fully_relaxed": {"radius_to_the_nearest_nucleus_A": 2.9, "that_atom's_first_distance_from_a_boundary_A": 1}}, "largest_sideways_slip_between_neighbours_A": {"at_the_highest_stress": 0.7, "at_18_percent_not_fully_relaxed": 1.5}}}, "result": {"strength_GPa": {"r²SCAN": 38.3, "PBEsol": 39.1, "RPBE": 33.8}, "change_from_the_clean_boundary_percent": {"r²SCAN": 16.1, "PBEsol": 18.3, "RPBE": 17.0}, "agreement": "The methods span 14% of the highest strength. In r²SCAN, PBEsol and RPBE it's stronger than the clean boundary."}, "structure": {"about": "The bicrystal at its highest stress, relaxed in r²SCAN, in Cartesian Å. Its boundaries began near 0.5 and 0.0 of its height.", "cell": [[5.496, 0.0, 0.0], [1.832, 6.855, 0.0], [0.0, 0.0, 30.125]], "atoms": ["W 0.37 1.35 0.79", "W 2.28 3.83 1.56", "W 6.80 6.33 2.63", "W 1.35 1.92 3.60", "W 5.93 4.37 4.53", "W 5.03 6.84 5.48", "W 2.30 2.45 6.43", "W 1.40 4.91 7.39", "W 1.42 0.52 8.33", "W 6.02 2.98 9.27", "W 5.12 5.45 10.21", "W 2.38 1.03 11.17", "W 1.46 3.49 12.14", "W 6.04 5.97 13.07", "W 0.64 1.67 14.02", "W 6.96 5.51 15.86", "W 5.05 3.03 16.62", "W 0.53 0.53 17.70", "W 5.98 4.94 18.67", "W 1.40 2.49 19.59", "W 2.30 0.02 20.54", "W 5.03 4.41 21.49", "W 5.93 1.95 22.45", "W 5.91 6.34 23.39", "W 1.31 3.88 24.34", "W 2.21 1.41 25.27", "W 4.95 5.83 26.23", "W 5.86 3.37 27.21", "W 1.29 0.89 28.13", "W 6.69 5.19 29.08", "W 3.14 1.30 0.76", "W 5.00 3.86 1.72", "W 4.04 6.32 2.67", "W 4.08 1.93 3.60", "W 3.17 4.38 4.55", "W 2.28 6.84 5.48", "W 5.05 2.45 6.44", "W 4.16 4.91 7.38", "W 4.17 0.52 8.33", "W 3.27 2.98 9.28", "W 2.37 5.45 10.20", "W 5.14 1.04 11.16", "W 4.21 3.48 12.06", "W 3.29 5.94 13.08", "W 3.37 1.69 14.00", "W 4.19 5.56 15.83", "W 2.33 3.00 16.79", "W 3.29 0.54 17.73", "W 3.25 4.93 18.66", "W 4.16 2.48 19.61", "W 5.05 0.02 20.55", "W 2.28 4.41 21.50", "W 3.17 1.95 22.44", "W 3.16 6.34 23.39", "W 4.06 3.88 24.35", "W 4.96 1.41 25.26", "W 2.18 5.82 26.22", "W 3.12 3.38 27.12", "W 4.04 0.92 28.15", "W 3.95 5.17 29.06", "B 5.36 3.94 14.26", "B 1.98 2.92 29.32"]}, "run_times": ["r²SCAN stresses of the perfect crystal, for its lattice, in VASP (1 atoms): 92 s on 16 vCPUs (Intel Xeon).", "PBEsol stresses of the perfect crystal, for its lattice, in VASP (1 atoms): 43 s on 16 vCPUs (AMD EPYC).", "RPBE stresses of the perfect crystal, for its lattice, in VASP (1 atoms): 62 s on 16 vCPUs (AMD EPYC).", "r²SCAN relaxation in VASP, 18 runs (60 to 62 atoms): 1,198 to 11,146 s each on 32 vCPUs (AMD EPYC, Intel Xeon).", "r²SCAN single point from other starting moments in VASP, 2 runs (60 to 62 atoms): 1,811 to 2,263 s each on 32 vCPUs (AMD EPYC, Intel Xeon).", "PBEsol relaxation in VASP, 18 runs (60 to 62 atoms): 776 to 4,644 s each on 32 vCPUs (AMD EPYC, Intel Xeon).", "RPBE relaxation in VASP, 18 runs (60 to 62 atoms): 839 to 4,995 s each on 32 vCPUs (AMD EPYC, Intel Xeon)."]}